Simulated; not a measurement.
{"formula": "Tc8N", "space_group": "P-3m1", "property": "Bader charges", "method": {"name": "r²SCAN, with Bader's analysis of the density", "program": "our DFT code", "known_error": "In our tests on over 100 crystals, our DFT code's and VASP's mean charges of an element differed by 0.01 e in the median, and by about 0.3 e at most, in perchlorates, where our DFT code's match a calculation with all the electrons."}, "notes": ["Sites are numbered by element in the order of the structure's list, and are given only where an element's atoms differ by 0.05 e or more.", "A Bader charge is not an oxidation state: in a salt it's usually smaller, and in an alloy it also counts how the atoms share the space.", "Our own script averages the atoms' charges, and gives any maximum of the density on a bond between two like atoms of a non-metal or metalloid to those atoms.", "Electrons between the atoms, as in an electride, count as an atom's unless the density has a maximum there."], "values": {"mean_charges_e": {"Tc": 0.17, "N": -1.33}, "charges_of_unlike_sites_e": {"Tc1": 0.01, "Tc2": 0.22}, "mean_basin_volumes_Å3": {"Tc": 14.1, "N": 7.5}}, "structure": {"cell": {"a": 5.599, "c": 4.418}, "sites": [["Tc", "2d", "1/3", "2/3", 0.2448], ["Tc", "6i", 0.1759, 0.8241, 0.7454], ["N", "1a", 0, 0, 0]], "relaxed_in": "r²SCAN", "starting_structure": "a guess, made by putting other elements into another crystal's structure, and relaxing or resizing it with learned potentials"}, "ground_state": {"method": "r²SCAN", "program": "our DFT code", "energy_above_hull_meV_per_atom": 12, "magnetic_order": "none"}, "run_times": {"this_property": ["Our DFT code, r²SCAN single point with Bader charges (9 atoms, 825 k-points): 26 s on 4 vCPUs (Intel Xeon)."]}}